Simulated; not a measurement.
{"title": "The binding of Mn–C pairs in CuAl₂", "host": {"structure": "the θ phase", "space_group": "I4/mcm (140)", "sites_in_the_supercell": 96, "its_shortest_side_Å": 12.0}, "method": "Plane-wave PAW DFT in VASP 6.6.1, at 0 K and with no zero-point energy, in one periodic supercell of the ideal crystal. The learned potential PET-MAD proposed starts, and r²SCAN relaxed them. PBEsol and RPBE are single points on those structures, scaled to each one's own volume, and might themselves prefer others. All three share r²SCAN's corrections for a denser k-mesh and for elastic images. Relaxations were at a fixed lattice, at 420 eV on a 2×2×2 shifted mesh. The pairs' began shaken, and any symmetry that they nearly ended with was then made exact. The guests' values are from final single points at 500 eV, on a 4×4×4 shifted mesh, with Gaussian smearing of 0.2 eV extrapolated to none. The denser mesh is 6×6×6 shifted, with r²SCAN's density held, so VASP warns of its stress and forces, which aren't used. The ratios of the host's axes are r²SCAN's in our DFT code, another code. The potential relaxed 33 placings of the pair, and r²SCAN 4 of those: the nearest few, and the potential's lowest. So a lower form, or a bound one further apart, can have been missed. Sites are compared without the correction for images, in the limit where the host is rich in Al, and another composition can favour another site. Alone, Mn was relaxed with spin. The pairs were relaxed with spin, from one set of starting moments. A run with spin began with a few cycles of PBEsol+U, which aren't meant to converge, so that its moments started full. No value has a U.", "definitions": "A binding energy is the total energy of the two lone guests' cells, less that of the pair's cell and the perfect one, so it's positive where they attract. It's corrected for each cell's elastic energy with its periodic images, by point dipoles in an anisotropic continuum, from r²SCAN's stresses and stiffness in all three methods. Each guest is on the site that r²SCAN found lowest for it alone, of those listed as tried, and may shift in a pair. Only the lowest place of each sort is given, and another, such as a second kind of void, can lie within 0.03 eV. The host lacks only the atoms that the guests replace. No further vacancy, antisite or third guest takes part, and nothing precipitates, though any of those may lie far lower. Spins are collinear, with no spin–orbit coupling. A relaxation volume is that by which the free crystal would swell, and a moment is that in the atom's own sphere. A guest's neighbours are the host's atoms up to 0.35 Å beyond its nearest. A lone guest's offset of under 0.1 Å from its site may only be left from a shaken start.", "lab_check": "Pairs in compounds haven't been checked against measurements.", "known_errors": "The cell's size is probably the largest error. Going from 108 to 256 atoms moved r²SCAN's binding energy of the closest pair by 0.004 eV (2%) for Al–Al in Cu and 0.005 (10%) for Cu–Cu in Al, but by 0.08 (48%) for Ti–O in Al, whose greatest fell by 0.06 (60%). So one of under about 0.1 eV may be the cell's, even where the methods agree. Relaxing at the coarser settings can leave 0.02 eV, which is 20% of a weak binding of 0.1 eV. In five cases, denser meshes moved r²SCAN's by up to 0.024 eV (at most 14% of a case's largest), and the other two methods', with the shared correction, by up to 0.04 (at most 42%). In two, a higher cutoff with harder datasets moved them by up to 0.008 eV (5%). Those tests moved a lone guest's relaxation volume by up to 1.3 Å³ (20%). A harder search with the same potential, from another seed, found no lower pair in 6 of 6 cases. All these tests were in Al or Cu, but for one of the self-consistent mesh in Mo. Halving the smearing moves a binding energy by 0.005 eV on average (5% of a weak one), and by up to 0.025. No second code has repeated these values.", "host's_volume_per_atom_Å³": {"r²SCAN": 14.35, "PBEsol": 14.46, "RPBE": 15.27}, "lone_guests_in_r²SCAN": {"Mn": {"site": "in place of Cu", "other_sites_tried_eV_above_it": {"in place of Al": 0.2}, "neighbours_Å": "2 Cu at 2.42, 8 Al at 2.56", "off_its_site_Å": 0.0, "Bader_charge": -1.84, "moment_μB": 2.79, "relaxation_volume_Å³": 2.9, "principal_elastic_dipoles_eV": [1.9, 1.9, 2.3]}, "C": {"site": "between the sites", "other_sites_tried_eV_above_it": {"off-centre in a vacancy of Al": 1.33, "off-centre in a vacancy of Cu": 1.42}, "neighbours_Å": "4 Al at 1.96", "Bader_charge": -2.62, "relaxation_volume_Å³": 7.5, "principal_elastic_dipoles_eV": [4.5, 4.5, 7.0]}}, "pairs": [{"distance_Å": 2.15, "binding_energy_eV": {"r²SCAN": 0.43, "PBEsol": 0.46, "RPBE": 0.336}, "of_which_the_corrections_eV": {"for_images": 0.02, "to_the_densest_mesh": 0.04}, "r²SCAN": {"shared_neighbours": 2, "change_in_relaxation_volume_Å³": -2.7, "host's_largest_move_Å": 0.37, "Mn": {"neighbours_Å": "2 Cu at 2.47, 2 Al at 2.53, 2 Al at 2.56, 2 Al at 2.62, 2 Al at 2.68", "off_its_site_Å": 0.27, "Bader_charge": -0.91, "moment_μB": 2.78}, "C": {"neighbours_Å": "2 Al at 1.95, 2 Al at 2.08", "Bader_charge": -2.68, "moment_μB": 0.01}}}, {"distance_Å": 3.99, "binding_energy_eV": {"r²SCAN": -0.01, "PBEsol": 0.027, "RPBE": 0.008}, "of_which_the_corrections_eV": {"for_images": 0.006, "to_the_densest_mesh": 0.032}, "r²SCAN": {"shared_neighbours": 1, "change_in_relaxation_volume_Å³": -0.5, "host's_largest_move_Å": 0.24, "Mn": {"neighbours_Å": "1 Cu at 2.41, 1 Cu at 2.42, 1 Al at 2.51, 2 Al at 2.54, 1 Al at 2.55, 2 Al at 2.56, 2 Al at 2.57", "off_its_site_Å": 0.03, "Bader_charge": -1.97, "moment_μB": 2.73}, "C": {"neighbours_Å": "1 Al at 1.94, 1 Al at 1.95, 2 Al at 1.98", "Bader_charge": -2.62, "moment_μB": -0.01}}}, {"distance_Å": 5.69, "binding_energy_eV": {"r²SCAN": -0.028, "PBEsol": -0.019, "RPBE": -0.015}, "of_which_the_corrections_eV": {"for_images": 0.008, "to_the_densest_mesh": 0.028}, "r²SCAN": {"shared_neighbours": 0, "change_in_relaxation_volume_Å³": 0.1, "host's_largest_move_Å": 0.17, "Mn": {"neighbours_Å": "1 Cu at 2.40, 1 Cu at 2.43, 2 Al at 2.54, 2 Al at 2.55, 2 Al at 2.56, 2 Al at 2.57", "off_its_site_Å": 0.04, "Bader_charge": -1.9, "moment_μB": 2.8}, "C": {"neighbours_Å": "4 Al at 1.96", "Bader_charge": -2.63, "moment_μB": 0.0}}}], "greatest_binding_energy_of_these_eV": {"r²SCAN": 0.43, "PBEsol": 0.46, "RPBE": 0.336}, "the_methods'_agreement": {"the_closest_form": "attracts in r²SCAN, PBEsol and RPBE", "each_method's_lowest_form": "attracts in r²SCAN, PBEsol and RPBE", "methods_that_prefer_another_form_than_r²SCAN's_by_over_0.02_eV": "none"}, "pairing_constant": {"about": "The number of pairs over the product of the lone guests' numbers, all three counted per host atom, in a dilute solution at equilibrium. It's summed over the listed forms that bind, each by its number of orientations, and has no vibrational or magnetic entropy, so it's good only to an order of magnitude at best. It's less sure where a lone guest rattles on its site, as F does in Cu, whose 24 orientations could as well count as one. The guests may not move fast enough to reach it.", "log10_at_100_°C": {"r²SCAN": 6.9, "PBEsol": 7.3, "RPBE": 5.6}, "log10_at_400_°C": {"r²SCAN": 4.3, "PBEsol": 4.5, "RPBE": 3.6}}, "atoms_near_r²SCAN's_lowest_pair_Å": "Mn 0.00 0.00 0.00; C -2.15 0.00 0.00; Al -1.68 1.20 1.46; Al -1.68 -1.20 -1.46; Al -3.59 -0.94 1.16; Al -3.59 0.94 -1.16; Cu 0.26 0.00 -2.45; Cu 0.26 0.00 2.45; Al -0.64 -2.14 1.25; Al -0.64 2.14 -1.25; Al 1.18 -2.02 -1.18; Al 1.18 2.02 1.18; Al 2.23 -0.93 1.16; Al 2.23 0.93 -1.16; Cu -2.76 -3.09 -0.02; Cu -2.76 3.09 0.02", "doubts": ["Some of these results are doubtful; see the notes after them."], "notes_on_the_results": {"doubts": ["The methods' moments differ by over 1 μB in the lone Mn, the pair at 2.15 Å, the pair at 3.99 Å and the pair at 5.69 Å. r²SCAN tends to overstate moments in metals, but any of them may also have missed its lowest state.", "At 3.99 and 5.69 Å, the correction to the densest mesh is over half the size of r²SCAN's binding energy, and a denser one could change it again. The methods share that correction, so their agreement doesn't test it."]}, "run_times": ["a reference's energy against its size, by r²SCAN in VASP, 3 runs (4 to 6 atoms): 88 to 1,612 s each on 32 vCPUs (AMD EPYC).", "a reference's energy against its size, by PBEsol in VASP (6 atoms): 805 s on 32 vCPUs (AMD EPYC).", "a reference's energy against its size, by RPBE in VASP (6 atoms): 822 s on 32 vCPUs (AMD EPYC).", "a relaxation by r²SCAN at the quick settings, in VASP, 18 runs (96 to 97 atoms): 474 to 9,982 s each on 32 vCPUs (AMD EPYC, Intel Xeon).", "the strained host, for its stiffness, by r²SCAN in VASP, 6 runs (6 atoms): 891 to 1,284 s each on 32 vCPUs (AMD EPYC).", "tests of the perfect cell for a distortion and a moment, by r²SCAN in VASP (96 atoms): 3,405 s on 32 vCPUs (Intel Xeon).", "a single point by r²SCAN at the final settings, and on a denser mesh with its density held, in VASP, 9 runs (96 to 97 atoms): 1,790 to 19,396 s each on 32 vCPUs (AMD EPYC, Intel Xeon).", "a search with the learned potential PET-MAD, 9 runs: 29 to 217 s each on 8 vCPUs (AMD EPYC, Intel Xeon).", "a single point by PBEsol at the final settings, in VASP, 6 runs (96 to 97 atoms): 470 to 8,170 s each on 32 vCPUs (AMD EPYC, Intel Xeon).", "a single point by RPBE at the final settings, in VASP, 6 runs (96 to 97 atoms): 765 to 12,135 s each on 32 vCPUs (AMD EPYC, Intel Xeon)."]}